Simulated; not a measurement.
{"film": "amorphous In–Ga oxide (In:Ga = 1:1)", "defect": "one H in an oxygen vacancy", "series": "Single H atoms in oxygen vacancies in amorphous In–Ga oxide (In:Ga = 1:1), from site to site", "method": "Plane-wave PAW DFT in our DFT code, at the one k-point (¼, ¼, ¼) and at the film's own fixed lattice. r²SCAN found the structures, with the middle of a smooth cutoff at 330 eV in the searches and then at 540 eV. HSE06, DD-PBE0 and HISS are single points at those structures, at 510 eV. DD-PBE0 has 1/ε∞ = 0.275 of exact exchange, by the film's calculated ε∞, and HISS is a double range-separated hybrid. An even number of electrons was relaxed without spin, and then tested for a lower magnetic state in r²SCAN, but in the hybrids only at saddles with a narrow gap. \"HSE06, relaxed\" is no single point, but has each structure converged again in HSE06. At each charge DFT relaxed starting structures about the site, and for a full shell that stayed there a learned potential proposed more. The lowest form at the site was taken, which needn't be the lowest in the cell. Where hops were searched, it then settled, step by step, into any lower minimum that it reaches with its electrons kept, either over less than 0.2 eV or, if that minimum is no hop away, by a way no higher than its lowest hop. Values are for the settled form unless they say otherwise. Only forms with the H on metal were searched, and a hydroxyl beside trapped electrons may lie lower. Further electrons count as the defect's if a metal within 4.2 Å of the H has a good share of them, so their trap may be a new bond beside it. Some starts at −1 moved metals or an O by 1 to 3 Å to make room for one, and how fast such a form arises is unknown. The learned potential followed up only the first round of those starts, and only where that gave a new or lower form. A hop moves an O or H by over 1.5 Å to another site, or changes what an H is bonded to. It keeps any trapped electrons at every minimum and saddle on its way, and in r²SCAN has a barrier back of at least 0.15 eV. Its barrier is r²SCAN's highest saddle over the start, with no zero-point energy or correction for images. Where it has several, those within 0.1 eV of that one were tested too, and some lower ones, as where its prefactor is large. Its rate adds the waiting time over any of them that lengthens the wait by a quarter or more in some method. An untested one may still be the slowest. A rate is along that one way, and counts no time in any minimum but the start. A hop's end may fall further. A single hop may be undone, so these aren't the activation energies of diffusion. Climbing-image nudged elastic bands (NEBs) ran towards the likeliest neighbouring minima. A saddle was sought at each hump, and any that converged was relaxed down both sides, until saddles, or NEBs with no hump, joined the two ends, or a few rounds had run. The lowest hops found are given, with each sort of end in turn. Rates are from harmonic transition-state theory with quantum modes and no thermal expansion, times Skodje and Truhlar's tunnelling factor for a parabolic barrier. A prefactor is one saddle's rate divided by exp(−barrier/kT), so it includes the zero-point energy, which the barrier leaves out. Every method's rate has r²SCAN's prefactor, in which any other mode within 15 cm⁻¹ of zero counts as 15. The modes are the whole cell's, at the lower cutoff. Structures and charges are r²SCAN's. In, Ga and Zn count as bonded to O within 2.65, 2.35 and 2.5 Å, and to H within 2.45, 2.2 and 2.25. A bond to O is broken or made if it passes that by 0.15 Å on both sides. Coordinates are in Å from the O, the vacant site, the H or the middle of two H.", "film's_making": "The film is modelled by 8 cubic, periodic and stoichiometric cells of 180 atoms, with no surface and no hydrogen of their own. A learned potential cooled each from a melt, at 10 K/ps from 1,900 to 700 K, at no pressure. r²SCAN relaxed the cells to zero pressure, though a cube keeps a shear stress of about 1 GPa, and aged them: it put a vacancy (neutral, and +2) or a proton at each O, or a hydride beside each metal atom, relaxed, undid that and relaxed again, and kept any form that was over 0.04 eV lower with no O–O or metal–metal bond. A wider search can still find lower ones. A sputtered or ALD film isn't made so, and its structure may differ.", "known_errors": "At 34 sites r²SCAN's search was repeated with twice the effort and another seed. Of their 50 lowest barriers, 37 stayed within 0.05 eV. The rest moved by a median of 24%, and three several-fold, mostly as the defect began in another form. At the full cutoff and with opposite finite differences, 12 hops' r²SCAN prefactors moved by 0.08 of a decade (root mean square; 20%), but the harmonic approximation itself wasn't tested. Converged again in cells eight times as large, in r²SCAN at the lower cutoff, 61 barriers moved by 0.10 eV (root mean square; 12% of their mean), and most where the defect rearranges the film widely. Nine more had saddles whose filled level lay over r²SCAN's conduction edge or within 0.3 eV of it, and at least four of those ionised. Even with their electrons kept at the defect, the nine fell by 25% on average (17% in HSE06 at those structures), and two by over 75%. At the same structures, 31 r²SCAN barriers differed in VASP by 0.05 eV (root mean square; 6%). Against the RPA at the same structures, 36 barriers of defects with H were on average 12% lower in r²SCAN, and 7 to 8% in HSE06 and DD-PBE0, while HISS's scattered by 12%. For 24 of bare vacancies, the root mean square difference was 5% in HSE06 and DD-PBE0, 10% in r²SCAN and 14% in HISS.", "lab_check": "We found no measured barrier or rate that is known to be this defect's, so these values are unchecked. Models of films' anneals and transistors' drift that were built on like calculations have missed their tests against measurements.", "cell": {"atoms": "In36 Ga36 O108", "side_Å": 13.14, "film's_density_g/cm³": 6.02}, "site": "cell 1, site 140 (InGa2), an O that was chosen at random, apart from its cell's others", "charges": [{"charge": "+1", "start": {"vacant_O_site_in_the_perfect_film": {"its_metals_(and_how_many_O_each_has)": "Ga at 1.84 Å (4 O), Ga at 1.86 Å (4 O), In at 2.08 Å (6 O)", "Bader_charge_e": -1.32, "electron's_potential_energy_over_the_mean_at_O_eV": -0.05}, "hydrogen_is": "H on metal", "hydrogen": [{"nearest_O_Å": 2.503, "its_metals": "Ga at 1.60 Å (3 O), In at 1.97 Å (5 O)", "Bader_charge_e": -0.44}]}, "search": "36 relaxations at neighbouring places, 26 NEBs and 31 saddles", "hops": [{"hop": "from H on metal to a hydroxyl", "saddles_on_the_way": 1, "H_moves_Å": [1.72], "film's_change": {"furthest_move": "In by 0.33 Å"}, "saddle": {"its_unstable_mode_moves_most": "H", "hydrogen": [{"nearest_O_Å": 1.326, "next_O_Å": 2.59, "between_those_O_Å": 2.88, "nearest_O's_metals": "Ga at 1.87 Å (4 O), Ga at 2.02 Å (6 O), Ga at 2.04 Å (5 O)", "its_metals": "Ga at 1.81 Å (3 O), In at 2.35 Å (5 O)", "Bader_charge_e": 0.05}], "atoms_within_3.5_Å_of_the_moving_H_xyz": "H 0.00 0.00 0.00; O -0.47 -0.30 1.20; Ga 0.95 -0.98 -1.18; In 0.14 1.82 -1.48; Ga -1.35 1.33 1.47; O 0.13 -2.54 -0.51; Ga -1.13 -2.19 1.00; O -0.49 2.60 0.45; O 2.58 -1.29 -0.38; Ga 0.69 -0.57 2.86; O 1.10 1.38 2.53; O 2.32 1.20 -1.69; O -2.60 -1.75 -0.27; O -2.32 0.67 -2.21; O -3.13 1.16 1.01", "imaginary_wavenumber_cm⁻¹": 1247}, "end": {"hydrogen_is": "a hydroxyl", "hydrogen": [{"nearest_O_Å": 0.991, "next_O_Å": 2.64, "between_those_O_Å": 2.62, "nearest_O's_metals": "Ga at 1.92 Å (4 O), Ga at 2.08 Å (6 O), Ga at 2.10 Å (5 O)", "Bader_charge_e": 0.53}], "trapped_electrons": {"of_the_highest_filled_level": "Ga with 3 O has 18% (and gains 0.66 e), In with 5 O has 14% (and gains 0.45 e)", "closest_of_those_metals": "Ga–In at 2.79 Å, against 3.28 in the perfect film"}}, "end_over_the_start_eV": {"r²SCAN": 0.73, "HSE06": 0.71, "DD-PBE0": 0.75, "HISS": 0.97, "HSE06, relaxed": 0.7}, "barrier_eV": {"r²SCAN": 1.08, "HSE06": 1.15, "DD-PBE0": 1.2, "HISS": 1.42, "HSE06, relaxed": 1.15}, "barrier's_range_across_methods": {"eV": 0.34, "percent_of_their_mean": 28}, "repeats": [{"method": "Exact exchange with RPA correlation in our DFT code, on r²SCAN's orbitals, with a screening cutoff of 200 eV and at the same k-point and structures. The program warns of so coarse a mesh, but in one InGaZnO₄ cell a 2×2×2 one moved a level and two barriers by under 0.01 eV (about 1% of a barrier).", "barrier_eV": 1.33}], "zero-point_change_eV": -0.11, "rates": {"100 °C": {"prefactor_THz": 1000.0, "log10_of_the_rate_per_second": {"r²SCAN": 0.4, "HSE06": -0.5, "DD-PBE0": -1.2, "HISS": -4.2, "HSE06, relaxed": -0.5}, "range_in_decades": 4.6, "H's_rate_over_D's": 3.7}, "250 °C": {"prefactor_THz": 310.0, "log10_of_the_rate_per_second": {"r²SCAN": 4.0, "HSE06": 3.4, "DD-PBE0": 2.9, "HISS": 0.8, "HSE06, relaxed": 3.4}, "range_in_decades": 3.3, "H's_rate_over_D's": 2.3}, "400 °C": {"prefactor_THz": 190.0, "log10_of_the_rate_per_second": {"r²SCAN": 6.2, "HSE06": 5.7, "DD-PBE0": 5.3, "HISS": 3.6, "HSE06, relaxed": 5.7}, "range_in_decades": 2.5, "H's_rate_over_D's": 1.8}}}, {"hop": "from H on metal to a hydroxyl", "saddles_on_the_way": 2, "H_moves_Å": [1.88], "film's_change": {"furthest_move": "O by 1.00 Å", "move_over_0.5_Å": "2 O and 1 Ga", "bonds_broken": "1 In–O and 2 Ga–O", "bonds_made": "1 In–O and 2 Ga–O"}, "saddle": {"its_unstable_mode_moves_most": "H", "hydrogen": [{"nearest_O_Å": 1.481, "its_metals": "Ga at 1.68 Å (3 O), In at 2.38 Å (5 O)", "Bader_charge_e": -0.07}], "atoms_within_3.5_Å_of_the_moving_H_xyz": "H 0.00 0.00 0.00; O 0.09 -0.54 -1.37; Ga 0.58 -0.45 1.52; In 0.08 2.34 0.45; O 0.12 2.09 -1.62; O -2.48 0.86 -0.39; In 1.85 0.79 -1.75; O -0.07 -2.22 1.56; O 2.18 1.60 0.33; In -1.39 0.75 -2.32; O 2.31 -0.86 1.86; Ga -2.96 -0.87 0.02; O -0.49 -0.07 3.16; O 3.13 -0.63 -1.11; In -0.57 -2.30 -2.42; O -2.46 -1.91 -1.40", "imaginary_wavenumber_cm⁻¹": 1074}, "end": {"hydrogen_is": "a hydroxyl", "hydrogen": [{"nearest_O_Å": 0.969, "next_O_Å": 2.21, "between_those_O_Å": 3.11, "nearest_O's_metals": "In at 2.16 Å (6 O), In at 2.28 Å (6 O), In at 2.43 Å (6 O)", "Bader_charge_e": 0.55}], "trapped_electrons": {"of_the_highest_filled_level": "Ga with 3 O has 22% (and gains 0.72 e), In with 5 O has 15% (and gains 0.43 e)", "closest_of_those_metals": "Ga–In at 2.69 Å, against 3.28 in the perfect film"}}, "end_over_the_start_eV": {"r²SCAN": 0.17, "HSE06": 0.14, "DD-PBE0": 0.17, "HISS": 0.34, "HSE06, relaxed": 0.13}, "barrier_eV": {"r²SCAN": 1.15, "HSE06": 1.24, "DD-PBE0": 1.28, "HISS": 1.47, "HSE06, relaxed": 1.23}, "barrier's_range_across_methods": {"eV": 0.32, "percent_of_their_mean": 25}, "zero-point_change_eV": -0.1, "rates": {"100 °C": {"prefactor_THz": 560.0, "log10_of_the_rate_per_second": {"r²SCAN": -0.8, "HSE06": -2.0, "DD-PBE0": -2.5, "HISS": -5.1, "HSE06, relaxed": -1.9}, "range_in_decades": 4.3, "H's_rate_over_D's": 3.0}, "250 °C": {"prefactor_THz": 210.0, "log10_of_the_rate_per_second": {"r²SCAN": 3.2, "HSE06": 2.4, "DD-PBE0": 2.0, "HISS": 0.2, "HSE06, relaxed": 2.5}, "range_in_decades": 3.1, "H's_rate_over_D's": 2.0}, "400 °C": {"prefactor_THz": 140.0, "log10_of_the_rate_per_second": {"r²SCAN": 5.5, "HSE06": 4.9, "DD-PBE0": 4.6, "HISS": 3.1, "HSE06, relaxed": 4.9}, "range_in_decades": 2.4, "H's_rate_over_D's": 1.7}}}, {"hop": "H moves among the metals", "saddles_on_the_way": 1, "H_moves_Å": [3.74], "film's_change": {"furthest_move": "O by 0.91 Å", "move_over_0.5_Å": "1 O", "bonds_broken": "3 In–O", "bonds_made": "1 In–O and 2 Ga–O"}, "saddle": {"its_unstable_mode_moves_most": "H", "hydrogen": [{"nearest_O_Å": 2.105, "its_metals": "Ga at 1.55 Å (4 O)", "Bader_charge_e": -0.38}], "atoms_within_3.5_Å_of_the_moving_H_xyz": "H 0.00 0.00 0.00; Ga -1.24 0.89 -0.23; O 1.54 -0.48 1.36; O -1.58 0.53 1.68; O -0.93 0.60 -2.14; O 0.79 -2.03 -1.29; Ga 2.35 0.99 0.60; O 2.23 0.60 -1.32; Ga 1.97 -1.81 0.12; Ga 0.09 -0.06 2.80; In 0.86 -0.46 -2.72; O -0.97 2.78 -0.51; In -2.21 -1.49 1.39; O -0.58 -1.86 2.57; O -3.17 0.13 -0.61; O -2.23 -2.60 -0.35; O 0.85 1.71 2.88", "imaginary_wavenumber_cm⁻¹": 327}, "end": {"hydrogen_is": "H on metal", "hydrogen": [{"nearest_O_Å": 2.357, "its_metals": "Ga at 1.74 Å (4 O), In at 1.88 Å (4 O)", "Bader_charge_e": -0.44}]}, "end_over_the_start_eV": {"r²SCAN": 1.63, "HSE06": 1.66, "DD-PBE0": 1.69, "HISS": 1.9, "HSE06, relaxed": 1.65}, "barrier_eV": {"r²SCAN": 2.16, "HSE06": 2.26, "DD-PBE0": 2.3, "HISS": 2.56, "HSE06, relaxed": 2.24}, "barrier's_range_across_methods": {"eV": 0.4, "percent_of_their_mean": 17}, "zero-point_change_eV": -0.07, "rates": {"100 °C": {"prefactor_THz": 660.0, "log10_of_the_rate_per_second": {"r²SCAN": -14.4, "HSE06": -15.7, "DD-PBE0": -16.3, "HISS": -19.8, "HSE06, relaxed": -15.4}, "range_in_decades": 5.4, "H's_rate_over_D's": 1.3}, "250 °C": {"prefactor_THz": 530.0, "log10_of_the_rate_per_second": {"r²SCAN": -6.1, "HSE06": -7.0, "DD-PBE0": -7.4, "HISS": -10.0, "HSE06, relaxed": -6.8}, "range_in_decades": 3.8, "H's_rate_over_D's": 1.3}, "400 °C": {"prefactor_THz": 480.0, "log10_of_the_rate_per_second": {"r²SCAN": -1.5, "HSE06": -2.2, "DD-PBE0": -2.5, "HISS": -4.5, "HSE06, relaxed": -2.1}, "range_in_decades": 3.0, "H's_rate_over_D's": 1.3}}}]}], "note_on_the_runs": "A run of rough relaxations has up to four, with the time of all and the steps of the longest.", "run_times": ["rough r²SCAN relaxations of a search, in our DFT code, 9 runs (180 atoms): 402 to 680 s each on 8 vCPUs (AMD EPYC).", "rough r²SCAN bands, with their saddles and descents, in our DFT code, 26 runs (180 atoms): 151 to 2,683 s each on 8 vCPUs (AMD EPYC).", "r²SCAN saddle search and single point, in our DFT code, 3 runs (180 atoms): 290 to 369 s each on 8 vCPUs (AMD EPYC).", "single points in HSE06, DD-PBE0, HISS, with the search for lower states, in our DFT code, 6 runs (180 atoms): 45 to 59 s each on one H200.", "HSE06 saddle search and single point, in our DFT code, 3 runs (180 atoms): 30 to 36 s each on one H200.", "r²SCAN relaxation and single point, in our DFT code, 3 runs (180 atoms): 269 to 365 s each on 8 vCPUs (AMD EPYC).", "HSE06 relaxation and single point, in our DFT code, 3 runs (180 atoms): 23 to 25 s each on one H200.", "the whole cell's rough r²SCAN force constants, by finite differences, in our DFT code, 4 runs (180 atoms): 194 to 242 s each on one H200.", "single point with r²SCAN, then the RPA, in our DFT code, 2 runs (180 atoms): 101 to 113 s each on one H200."]}